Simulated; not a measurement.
{"property": "nucleation of a metal on a surface: a small cluster, flat against heaped", "metal": "Mn", "atoms": 6, "substrate": "bare GaN(10-10)", "series": ["Mn clusters on bare GaN(10-10), by the number of atoms", "Clusters of 6 atoms on bare GaN(10-10), by the metal", "Clusters of 6 Mn atoms, by the substrate"], "slab": "The slab was cut from the bulk crystal, with 4 bilayers and a bare, relaxed back. The lowest 2 are held. Its cell has 96 atoms.", "method": "Plane-wave PAW DFT, with a dipole correction, a 2×2 k-mesh and 0.03 eV of Gaussian smearing, from which the energies are extrapolated to none. r²SCAN+rVV10 (cutoff 510 eV) chose the structures. PBEsol (510 eV) and rev-vdW-DF2 (510 eV) relaxed those again wherever they give a value, with no wider search. All are on r²SCAN+rVV10's lattice. HSE06+D3(BJ) (510 eV) gives single points on r²SCAN+rVV10's structures. In the DFT code each final energy had a search for lower electronic states with collinear spins, which doesn't try every magnetic order. There is no spin–orbit, zero-point or thermal term, and no vibrations were calculated. The free atom is in each method's lowest state, which needn't be the real atom's.", "search": "The learned potentials PET-MAD-S v1.6.0 and PET-OMat-S v1.0.0 (with D3) and a third one relaxed 490 random, grown and altered starts, and any that split or came within 4.3 Å of its periodic image was dropped. r²SCAN+rVV10 at 450 eV on a 1×1 k-mesh shifted off Γ began to relax 24 of their low structures, and went on with 7, of which 2 had the full settings. A potential also chose some of the relaxations' steps, but every structure here ends on DFT's own forces (at most 0.06 eV/Å, or 0.08 in the other relaxed methods).", "definitions": "A cluster is heaped if an atom sits on top of others, or stands over 1.2 Å above one and clearly further from the slab, so an upright one counts. Any other is called flat, and can be tilted, puckered or even three-dimensional. Either may be a saddle. One under which a bond of the slab has parted counts apart, as reacted. Reactions, alloying and defects weren't searched for. But for their difference, the energies are of the lower of flat and heaped, and a positive binding is a gain.", "known_errors": "This method missed our own marks against measurements. In r²SCAN+rVV10, dimers' binding on metals had a median error of 47% (0.09 eV; always guessing the measured median gives 34%), too strong in 6 of 14, with the right sign in 10 of 11 changes over 0.1 eV. Lone atoms' binding, nearly all on metals, had a median error of 26% (0.53 eV; always guessing the measured median gives 15%), too strong in 21 of 26, with the right sign in 48 of 62 changes over 0.1 eV. Whether the flat cluster of six is the lower gave the observed wetting in 50 of 59 pairs, and wrongly said 'wets' in 9 and 'does not wet' in 0, while guessing that metals alone are wetted gets 50. No nitride, silica or passivated face was among these. A search of twice the effort from another seed, on 25 random pairs of this sort, ended over 0.1 eV lower for 8 of 129 structures and as much higher for 1 (by at most 1.2 eV, or 11% of that one's binding against free atoms). It found 6 forms that the first hadn't, and missed 3. With a denser mesh (and a metal one layer thicker) or a wider sheet, the binding per atom of 12 clusters of four against free atoms moved by at most 0.09 eV (2%). Heaped less flat moved by at most 0.11 eV (10% of its mean size), but for one case whose new search missed the lowest heap, by 2.0 eV.", "doubts": ["Some of these results are doubtful; see the notes after them."], "note": "Its flat form's atoms differ in height by 1.0 Å, so that form isn't a level layer.", "energies_eV": {"heaped less flat, for the whole cluster (positive if flat is lower)": {"r²SCAN+rVV10": 0.42, "PBEsol": 0.34, "rev-vdW-DF2": 0.38, "HSE06+D3(BJ)": 0.36}, "binding per atom, against lone adatoms": {"r²SCAN+rVV10": 0.37, "PBEsol": 0.63, "rev-vdW-DF2": 0.46, "HSE06+D3(BJ)": 0.31}, "binding of the last atom, against a lone adatom": {"r²SCAN+rVV10": 0.18, "PBEsol": 0.52, "rev-vdW-DF2": 0.3}, "binding per atom, against free atoms": {"r²SCAN+rVV10": 2.88, "PBEsol": 3.14, "rev-vdW-DF2": 2.79, "HSE06+D3(BJ)": 2.55}, "binding against two clusters, of 4 and 2 atoms": {"r²SCAN+rVV10": 1.07, "PBEsol": 0.99, "rev-vdW-DF2": 0.86, "HSE06+D3(BJ)": 1.16}, "binding against two clusters, of 3 and 3 atoms": {"r²SCAN+rVV10": 1.67, "PBEsol": 2.21, "rev-vdW-DF2": 1.69}}, "agreement_on_the_sign": {"heaped less flat, for the whole cluster (positive if flat is lower)": "all 4 methods agree", "binding per atom, against lone adatoms": "all 4 methods agree"}, "structures_in_r²SCAN+rVV10": {"surface_cell_ang": [[10.85, 0.0], [-4.94, 9.09]], "flat": {"shape": "three-dimensional", "raised_atoms": 0, "distances_between_neighbours_ang": [2.61, 2.67, 2.68, 2.71, 2.72, 2.86, 2.94, 3.21], "each_atom's_nearest_in_the_slab_ang": ["Ga 2.61", "N 2.00", "N 1.96", "N 2.11", "N 2.00", "N 2.05"], "heights_over_the_clean_slab's_highest_atom_but_H_ang": [2.7, 1.87, 1.79, 1.74, 1.71, 1.79], "largest_move_of_a_slab_atom_but_H_ang": 0.58, "bader_charge_e": 2.72, "atoms'_Hirshfeld_moments_muB": [4.3, -4.5, -4.5, 4.6, -4.4, 4.4], "moment_of_the_cell_muB": 0.0, "highest_filled_and_lowest_empty_level_on_the_mesh_from_the_vacuum_eV": [-4.22, -3.52], "binding_within_the_cluster_lifted_off_and_frozen_eV": 5.68, "binding_of_that_frozen_cluster_to_the_slab_eV": 11.6, "distance_to_its_periodic_image_ang": 5.0, "atoms_from_its_middle_ang": ["Mn 0.32 0.01 0.77", "Mn -2.23 0.13 -0.06", "Mn 1.80 -2.08 -0.14", "Mn -0.69 -2.87 -0.20", "Mn 1.72 2.30 -0.22", "Mn -0.93 2.51 -0.14"], "nearest_slab_atoms_ang": ["N 2.19 -2.85 -1.91", "N 2.42 3.22 -1.85", "N -3.06 0.22 -1.87", "N -0.31 1.75 -1.94", "N -0.64 -4.26 -1.79", "Ga -2.16 -1.56 -1.91", "Ga 3.39 1.49 -1.95", "Ga 0.62 -0.02 -1.82", "Ga -1.81 4.50 -1.66", "Ga 0.75 3.07 -2.86", "Ga 0.51 -2.99 -2.85", "Ga -2.03 1.53 -2.83", "Ga 3.27 -1.51 -2.81", "N -0.46 -1.31 -2.89"]}, "heaped": {"shape": "three-dimensional", "raised_atoms": 1, "distances_between_neighbours_ang": [2.65, 2.67, 2.68, 2.72, 2.76, 2.8, 2.98, 3.05, 3.27], "each_atom's_nearest_in_the_slab_ang": ["Ga 2.64", "N 2.19", "N 2.06", "N 2.03", "N 2.34, Ga 2.63, N 2.64, Ga 2.68", "N 2.04"], "heights_over_the_clean_slab's_highest_atom_but_H_ang": [2.7, 1.46, 1.77, 1.84, 1.5, 1.85], "largest_move_of_a_slab_atom_but_H_ang": 0.62, "bader_charge_e": 2.98, "atoms'_Hirshfeld_moments_muB": [4.3, -4.5, 4.3, -4.6, -4.5, -4.6], "moment_of_the_cell_muB": -10.0, "highest_filled_and_lowest_empty_level_on_the_mesh_from_the_vacuum_eV": [-4.21, -3.66], "binding_within_the_cluster_lifted_off_and_frozen_eV": 6.12, "binding_of_that_frozen_cluster_to_the_slab_eV": 10.74, "distance_to_its_periodic_image_ang": 5.7, "atoms_from_its_middle_ang": ["Mn 0.16 -0.22 0.85", "Mn 2.31 -1.33 -0.39", "Mn -1.15 2.28 -0.08", "Mn 1.49 2.03 -0.02", "Mn -0.43 -2.68 -0.35", "Mn -2.38 -0.08 0.00"], "nearest_slab_atoms_ang": ["N 2.11 2.90 -1.75", "N -3.39 -0.07 -1.77", "N -0.67 1.49 -1.92", "N 1.81 -3.02 -1.71", "N -0.92 -4.50 -1.74", "Ga 3.07 1.14 -1.79", "Ga -2.48 -1.82 -1.85", "Ga 2.91 -1.83 -2.86", "Ga 0.21 -3.29 -2.82", "Ga 0.24 -0.24 -1.80", "N 4.53 -1.57 -1.81", "Ga -2.18 4.28 -1.50", "N -0.79 -1.61 -2.82", "N 1.97 -0.12 -2.81", "Ga 0.45 2.80 -2.76", "Ga -2.38 1.28 -2.76"]}}, "states_in_HSE06+D3(BJ)": {"flat": {"moment_of_the_cell_muB": 0.0, "highest_filled_and_lowest_empty_level_on_the_mesh_from_the_vacuum_eV": [-4.15, -3.07]}, "heaped": {"moment_of_the_cell_muB": -10.0, "highest_filled_and_lowest_empty_level_on_the_mesh_from_the_vacuum_eV": [-4.18, -3.24]}, "clean slab": {"band_edges_from_the_vacuum_on_a_2x2_mesh_through_Gamma_eV": [-6.27, -3.46]}, "D3's_part_of_heaped_less_flat_which_can_jump_with_coordination_eV": -0.05}, "lone_adatom": {"binding_against_the_free_atom_eV": {"r²SCAN+rVV10": 2.51, "PBEsol": 2.52, "rev-vdW-DF2": 2.33, "HSE06+D3(BJ)": 2.24}, "in_r²SCAN+rVV10": {"each_atom's_nearest_in_the_slab_ang": ["N 2.02"], "heights_over_the_clean_slab's_highest_atom_but_H_ang": [1.67], "largest_move_of_a_slab_atom_but_H_ang": 0.43, "bader_charge_e": 0.63, "atoms'_Hirshfeld_moments_muB": [5.0], "moment_of_the_cell_muB": 5.0, "highest_filled_and_lowest_empty_level_on_the_mesh_from_the_vacuum_eV": [-4.69, -3.42]}}, "free_atom's_unpaired_electrons": {"r²SCAN+rVV10": 5.0, "PBEsol": 5.0, "rev-vdW-DF2": 5.0, "HSE06+D3(BJ)": 5.0}, "clean_slab_in_r²SCAN+rVV10": {"band_edges_from_the_vacuum_on_a_2x2_mesh_through_Gamma_eV": [-5.87, -3.91]}, "other_runs": "Those of the lone adatom, the clean slab and the other references are in this pair's record of two atoms, and each smaller cluster's in its own.", "notes_on_the_results": {"doubts": ["The lone adatom is only metastable. A separate search found one that stretches or opens a bond of the surface, and is more strongly bound by 0.60 eV in r²SCAN+rVV10 (19% of its binding).", "With 6 Mn a learned potential gave a lower structure that came too near its periodic image, such as an endless chain, so a larger cell may hold a lower and longer shape."]}, "run_times": ["relaxations with a learned potential, and not DFT, 5 runs (102 atoms): 1 to 15 s each on one shared H100.", "search for a cluster's structures on the learned potential PET-MAD-S v1.6.0 (102 atoms): 847 s on 8 vCPUs (AMD EPYC).", "search for a cluster's structures on the learned potential PET-OMat-S v1.0.0 (102 atoms): 687 s on 8 vCPUs (AMD EPYC).", "r²SCAN+rVV10 points of a first look at a cluster, in the DFT code, 10 runs (102 atoms): 233 to 879 s each on 8 vCPUs (AMD EPYC 9755, Intel Xeon).", "r²SCAN+rVV10 points of a first look at a cluster (first steps chosen on PET-MAD-S v1.6.0, corrected to them), in the DFT code, 8 runs (102 atoms): 319 to 777 s each on 8 vCPUs (AMD EPYC 9755).", "r²SCAN+rVV10 points of a first look at a cluster (first steps chosen on PET-OMat-S v1.0.0, corrected to them), in the DFT code, 6 runs (102 atoms): 306 to 389 s each on 8 vCPUs (AMD EPYC 9755).", "r²SCAN+rVV10 points that relax a cluster, in the DFT code, 6 runs (102 atoms): 176 to 744 s each on 8 vCPUs (AMD EPYC 9755, Intel Xeon).", "r²SCAN+rVV10 points that relax a cluster (first steps chosen on PET-OMat-S v1.0.0, corrected to them), in the DFT code (102 atoms): 440 s on 8 vCPUs (AMD EPYC 9755).", "r²SCAN+rVV10 points that relax a cluster, with the search for lower states, in the DFT code, 2 runs (102 atoms): 736 to 1,673 s each on 16 vCPUs (Intel Xeon).", "PBEsol points that relax a cluster, with the search for lower states, in the DFT code, 2 runs (102 atoms): 850 to 930 s each on 16 vCPUs (Intel Xeon 6975P-C).", "rev-vdW-DF2 points that relax a cluster, with the search for lower states, in the DFT code, 2 runs (102 atoms): 1,039 to 1,448 s each on 16 vCPUs (AMD EPYC 9755).", "HSE06+D3(BJ) single point of a cluster on its slab, with the search for lower states, in the DFT code, 2 runs (102 atoms): 2,369 to 4,322 s each on 32 vCPUs (AMD EPYC, Intel Xeon).", "r²SCAN+rVV10 single points of a cluster lifted off its slab, with the search for lower states, in the DFT code, 2 runs (6 atoms): 352 to 432 s each on 8 vCPUs (AMD EPYC 9755, Intel Xeon)."]}